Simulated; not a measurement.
{"formula": "TiVIn2", "space_group": "P4/mmm", "property": "magnetic ground state among collinear orders", "method": {"name": "r²SCAN", "program": "dft", "known_error": "On metals of V to Ni other than oxides and halides in our tests, it told rightly whether a magnet has a net moment or is an antiferromagnet in 82 of 96, made strong magnets' net moments 14% too large on average, and gave moments to 13 of 22 that have no magnetic order. Its competing phases and elements may have used any of our builds. Put on one zero, their energies agreed within 0.13 meV per atom in nine of ten, but about one magnetic run in fifty ended in another state."}, "notes": ["The moments are spins alone, and a site's is that within a sphere whose radius is about 0.4 of its atom's shortest bond.", "Plain r²SCAN's moments in the antiferromagnetic metals that we tested were about right where the measured ones are large, but 1 to 2 μB too high where those are about 2 μB or less. Plain r²SCAN also gives moments, small or large, to many metals that have no magnetic order."], "caution": "Some of these results are doubtful; see the notes after them.", "values": {"magnetic_order": "antiferromagnetic", "kind_of_order_is_decided_in_this_method": true, "net_moment_μB_per_formula_unit": 0.0, "site_moments_μB": {"Ti": [1.03, -1.03], "V": [2.4, -2.4]}, "list_of_orders": [{"order": "the ground state's order (spins opposed in all of the Ti–Ti pairs at 3.02 Å, all of the V–V pairs at 3.02 Å and all of the Ti–V pairs at 4.22 Å)", "energy_meV_per_magnetic_atom": -356}, {"order": "spins opposed in none of the Ti–Ti pairs at 3.02 Å, all of the V–V pairs at 3.02 Å and half of the Ti–V pairs at 4.22 Å", "energy_meV_per_magnetic_atom": -242}, {"order": "spins opposed in all of the Ti–Ti pairs at 3.02 Å, all of the V–V pairs at 3.02 Å and half of the Ti–V pairs at 4.22 Å (0.6 μB on Ti)", "energy_meV_per_magnetic_atom": -237}, {"order": "Ti opposed to V (spins opposed in none of the Ti–Ti pairs at 3.02 Å, none of the V–V pairs at 3.02 Å and all of the Ti–V pairs at 4.22 Å)", "energy_meV_per_magnetic_atom": 0}]}, "structure": {"cell": {"a": 2.981, "c": 8.472}, "sites": [["Ti", "1a", 0, 0, 0], ["V", "1b", 0, 0, 0.5], ["In", "2h", 0.5, 0.5, 0.254]], "relaxed_in": "r²SCAN", "starting_structure": "a guess, made by putting other elements into a known structure and scaling its cell"}, "ground_state": {"method": "r²SCAN", "program": "dft", "energy_above_hull_meV_per_atom": 54}, "notes_on_the_results": {"notes": ["By their coarse meshes of k-points, the list's energies can be several meV off.", "Spins are opposed in all of the V–V pairs at 2.98 Å and in none at 4.22 Å. The spins form alternating (110) layers, 2.1 Å apart.", "This is the lowest state found from 12 collinear starts. The list's distances and energies, per V, are from rougher runs with fewer k-points, on the structure relaxed from parallel spins. With the two compared states relaxed and with the full k-points, this state lies 385 meV per V below the state whose large V spins are parallel. The list leaves out further states, from −94 up."]}}